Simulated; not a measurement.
{"property": "segregation of a dopant, solute or vacancy to a planar fault", "host": "C", "host_structure": "diamond-cubic", "fault": "coherent twin boundary on (1 1 1)", "guest": "Bi on a site of C, at a charge of +1", "series": ["Guests on sites of C at the coherent twin boundary on (1 1 1) in diamond-cubic C"], "definition": "A segregation energy is that of the cell with the guest at a site, less that with it at the reference, 9.0 Å from the fault's middle. A negative one means that the fault binds the guest. The cell has a uniform background of opposite charge, and no free carriers. The record is for this charge alone, which needn't be the stable one.", "method": "r²SCAN, with plane waves and PAW, in a fixed periodic cell of 432 sites, in which the faults lie 19 Å apart and the guest 8.7 Å from its images. The learned potential PET-MAD, which knows no charge, relaxed 24 starts, with the guest or its neighbours pushed off each site. r²SCAN relaxed every atom, from each ideal site, shaken and without symmetry. The plane waves faded out smoothly about a cutoff of 390 eV, with Gaussian smearing of 0.01 eV, and energies are taken to zero width. The k-mesh was 3×3×1, shifted off Γ. The DFT code's search for lower electronic states ran on each final structure, and included magnetic ones. HSE06 and PBEsol repeated the main sites as single points on r²SCAN's structures, at 390 and 390 eV. The structures were scaled by 0.998 for PBEsol, which brings the pure host to that functional's own volume. There is no spin–orbit coupling, and no vibration or temperature. Neighbours are listed out to 1.88 Å, or to 1.22 times the nearest one's distance if that is more.", "known_errors": "No segregation energy has been checked against a measurement. Wider or longer cells moved ten guests' energies by 0.003 eV (3%) on average, and at most by 0.019. A search with about three times the starts, and harder shakes, changed one of 32 cases drawn at random by over 0.01 eV: an interstitial H, by 0.08. None of those guests had a lone pair.", "segregation_energy_on_the_site_nearest_the_fault's_middle_eV": {"r2SCAN": -0.576, "HSE06": -0.545, "PBEsol": -0.55}, "agreement": "The methods agree on the sign. They span 0.031, or 6% of their mean size.", "sites": [{"height_ang": -0.78, "segregation_energy_eV": {"r2SCAN": -0.576, "HSE06": -0.545, "PBEsol": -0.55}, "r2SCAN": {"without_the_guest": {"stacking": "hexagonal", "neighbours_ang": "3 C at 1.543, 1 C at 1.565", "bader_charge_e": -0.01}, "neighbours_ang": "4 C at 1.926", "move_off_the_site_ang": 0.04, "bader_charge_e": 1.66, "gap_on_a_mesh_that_misses_the_band_edges_eV": 2.9}}, {"height_ang": -1.3, "segregation_energy_eV": {"r2SCAN": -0.351, "HSE06": -0.322, "PBEsol": -0.32}, "r2SCAN": {"without_the_guest": {"stacking": "cubic", "neighbours_ang": "4 C at 1.542", "bader_charge_e": 0.01}, "neighbours_ang": "1 C at 1.925, 3 C at 1.932", "move_off_the_site_ang": 0.01, "bader_charge_e": 1.71, "gap_on_a_mesh_that_misses_the_band_edges_eV": 2.54}}, {"height_ang": -2.84, "segregation_energy_eV": {"r2SCAN": 0.083}, "r2SCAN": {"without_the_guest": {"stacking": "cubic", "neighbours_ang": "4 C at 1.541", "bader_charge_e": 0.0}, "neighbours_ang": "4 C at 1.920", "move_off_the_site_ang": 0.0, "bader_charge_e": 1.68, "gap_on_a_mesh_that_misses_the_band_edges_eV": 2.95}}, {"height_ang": -3.35, "segregation_energy_eV": {"r2SCAN": 0.003}, "r2SCAN": {"without_the_guest": {"stacking": "cubic", "neighbours_ang": "4 C at 1.542", "bader_charge_e": 0.0}, "neighbours_ang": "4 C at 1.923", "move_off_the_site_ang": 0.01, "bader_charge_e": 1.68, "gap_on_a_mesh_that_misses_the_band_edges_eV": 2.85}}, {"height_ang": -7.46, "segregation_energy_eV": {"r2SCAN": 0.0}, "r2SCAN": {"without_the_guest": {"stacking": "cubic", "neighbours_ang": "4 C at 1.541", "bader_charge_e": 0.0}, "neighbours_ang": "4 C at 1.923", "move_off_the_site_ang": 0.01, "bader_charge_e": 1.68, "gap_on_a_mesh_that_misses_the_band_edges_eV": 2.85}}, {"height_ang": -9.01, "role": "the reference", "stands_at_eV": 0.0, "r2SCAN": {"without_the_guest": {"stacking": "cubic", "neighbours_ang": "4 C at 1.541", "bader_charge_e": 0.0}, "neighbours_ang": "4 C at 1.923", "move_off_the_site_ang": 0.01, "bader_charge_e": 1.68, "gap_on_a_mesh_that_misses_the_band_edges_eV": 2.85}}], "clean_fault_r2SCAN": {"energy_mJ_per_m2": 122, "expansion_along_the_normal_ang": 0.028, "volume_for_each_site_ang3": 5.65}, "perfect_crystal_r2SCAN": {"space_group": "Fd-3m (227)", "unstrained_cell_to_which_the_indices_refer": {"a_ang": 3.56, "b_ang": 3.56, "c_ang": 3.56, "alpha": 90.0, "beta": 90.0, "gamma": 90.0}, "bulk_modulus_at_fixed_shape_and_sites_GPa": 452, "unstrained_gap_eV": 4.36}, "structures_r2SCAN": {"about": "The atoms are those nearest the guest, in Å from it, with z along the fault's normal.", "cell_ang": [[7.551, -4.36, 0.0], [0.0, 8.72, 0.0], [0.0, 0.0, 37.051]], "at_a_height_of_-0.78_ang": ["Bi 0.000 0.000 0.000", "C -1.557 0.899 -0.690", "C 0.000 -1.798 -0.690", "C 1.557 0.899 -0.690", "C 0.000 0.000 1.928", "C 1.329 2.243 -0.059", "C 2.607 0.029 -0.059", "C -1.278 -2.273 -0.059", "C 1.278 -2.273 -0.059", "C -2.607 0.029 -0.059", "C -1.329 2.243 -0.059", "C -1.292 0.746 2.161", "C 0.000 -1.491 2.161", "C 1.291 0.746 2.161", "C -1.321 0.762 -2.178", "C 0.000 -1.525 -2.178", "C 1.321 0.762 -2.178"], "at_the_reference": ["Bi 0.000 0.000 0.000", "C 1.561 0.901 -0.667", "C 0.000 -1.802 -0.667", "C -1.561 0.901 -0.667", "C 0.000 0.000 1.925", "C 1.324 2.245 -0.033", "C 2.606 0.025 -0.033", "C -1.282 -2.270 -0.033", "C 1.282 -2.270 -0.033", "C -2.607 0.025 -0.033", "C -1.325 2.245 -0.033", "C -1.289 -0.744 2.158", "C 1.289 -0.744 2.158", "C 0.000 1.489 2.158", "C 1.323 0.764 -2.155", "C 0.000 -1.528 -2.155", "C -1.323 0.764 -2.155"]}, "run_times": ["r²SCAN relaxation of the perfect crystal, in the DFT code (2 atoms): 6 s on 8 vCPUs (AMD EPYC).", "r²SCAN relaxation of a fault, with single points of it and of the perfect crystal, in the DFT code (36 atoms): 49 s on 16 vCPUs (AMD EPYC).", "a search of a guest's sites and forms on the learned potential PET-MAD (432 atoms): 553 s on 32 vCPUs (AMD EPYC).", "r²SCAN runs of the wide cell without a guest, in the DFT code, 2 runs (432 atoms): 43 to 302 s each on 16 vCPUs (AMD EPYC, AMD EPYC 9755).", "r²SCAN relaxation and single point of a guest at one site, in the DFT code, 6 runs (432 atoms): 428 to 928 s each on 16 vCPUs (AMD EPYC, Intel Xeon).", "HSE06 single points on r²SCAN's structures, in the DFT code (432 atoms): 6,846 s on 32 vCPUs (AMD EPYC 9755).", "PBEsol search for the perfect crystal's volume, in the DFT code (2 atoms): 3 s on 8 vCPUs (AMD EPYC).", "PBEsol single points on r²SCAN's structures, in the DFT code, 3 runs (432 atoms): 197 to 591 s each on 16 vCPUs (AMD EPYC, Intel Xeon)."]}